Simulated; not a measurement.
{"title": "Cr dissolved in Ta₅N₆", "series": ["Cr in conducting nitrides, between the sites", "Cr in conducting nitrides, on a metal's site", "Guests in Ta₅N₆, between the sites", "Guests in Ta₅N₆, on the Ta site"], "method": "Plane-wave PAW DFT in our DFT code, in a neutral periodic cell of the ideal crystal, of fixed size, at 0 K, with no zero-point energy or spin–orbit coupling. The learned potentials PET-MAD-S 1.6 and PET-OMat-S 1.0 proposed starting structures, and give none of the values. r²SCAN relaxed them with quicker settings: a 2×2×1 k-mesh, a smearing of 0.2 eV, coarser grids, larger cores for a host's late metals, and plane waves that fade out around 390 eV. r²SCAN's energies are single points at those structures, on a 7×7×3 mesh (interpolated from a coarser one) with that cutoff at 510 eV and a search for lower electronic and magnetic states, and are extrapolated from a smearing of 0.1 eV to none. PBEsol, RPBE and optB86b-vdW gave single points on the coarse mesh, with spin only where r²SCAN has moments and with those structures stretched to each one's own lattice, and take r²SCAN's correction for the mesh. Tantalum has 13 valence electrons.", "definitions": "A solution energy is that of putting one guest atom in the crystal, and is positive where that costs energy. The guest comes from body-centred cubic Cr, begun antiferromagnetic, whose atoms' moments, in μB, are 2.5 in r²SCAN, 0.0 in PBEsol, 1.4 in RPBE and 0.8 in optB86b-vdW. A removed host atom joins its own pure element (body-centred cubic Ta; N₂ gas), so energies for different sites aren't for one equilibrium. A relaxation volume is by how much the defect would swell the crystal at a fixed shape (which the bulk modulus also assumes), from the cell's pressure. The strain energy is roughly what that swelling would take off the solution energy, and hasn't been taken off.", "known_errors": "These solution energies haven't been checked against measurements. In tests, a final mesh 1.6 times as dense moved 9 solution energies by 0.03 eV on average (0.9% of their size, and 0.06 eV at most). Cells of twice the size moved 15 solution energies by 0.05 eV on average (1.4% of their size, and 0.19 eV at most). VASP in our DFT code's place moved 9 solution energies by 0.01 eV on average (0.3% of their size, and 0.03 eV at most).", "host": {"name": "Ta₅N₆", "structure": "Nb₅N₆ type, with ordered metal vacancies", "space_group": "P6_3/mcm (193)", "r²SCAN lattice constants, Å": [5.186, 5.186, 10.42], "r²SCAN bulk modulus, GPa": 306, "supercell": "176 sites, at least 10.37 Å from their images", "formation energy, eV per atom": {"r²SCAN": -1.3, "PBEsol": -1.31, "RPBE": -0.93, "optB86b-vdW": -1.3}, "r²SCAN mean Bader charges, e": {"Ta": 2.05, "N": -1.71}}, "sites": {"on the Ta site": {"solution energy, eV": {"against pure Ta": {"r²SCAN": 0.15, "PBEsol": 1.07, "RPBE": 0.61, "optB86b-vdW": 0.88}}, "agreement": "r²SCAN, PBEsol, RPBE and optB86b-vdW put it from 0.15 to 1.07 eV, a spread of 613% of r²SCAN's value.", "in r²SCAN": {"guest's nearest atoms' distances, Å": {"N": [2.09, 2.09, 2.1, 2.1, 2.1, 2.1]}, "guest's Bader charge, e": 1.6, "guest's Bader volume, Å³": 7.9, "guest's moment, μB": 2.52, "relaxation volume, Å³": -2.8, "those distances in the perfect crystal, Å": {"N": [2.13, 2.13, 2.13, 2.13, 2.13, 2.13]}, "guest's distance from the site, Å": 0.0, "largest move of a host atom, Å": 0.09, "strain energy of the fixed cell, eV": 0.0, "atoms around the guest (x y z from it, Å)": "N -1.67 0.05 -1.26; N 0.79 -1.48 -1.26; N -0.88 1.42 1.26; N 0.89 1.42 -1.26; N -0.79 -1.48 1.26; N 1.67 0.05 1.26; Ta 0.00 -2.91 0.00; Ta 2.52 1.45 0.00; Ta -2.52 1.45 0.00; Ta -0.83 1.54 -2.60; Ta -0.92 -1.49 -2.60; Ta 1.75 -0.05 -2.60; Ta -1.75 -0.05 2.60; Ta 0.83 1.54 2.60; Ta 0.92 -1.49 2.60", "each Wyckoff site's energy over the lowest, with the quicker settings, eV": [["4d", 0.0], ["6g", 1.78]]}}, "added, as an interstitial": {"solution energy, eV": {"r²SCAN": 1.7, "PBEsol": 2.0, "RPBE": 2.25, "optB86b-vdW": 1.91}, "agreement": "r²SCAN, PBEsol, RPBE and optB86b-vdW put it from 1.70 to 2.25 eV, a spread of 32% of r²SCAN's value.", "in r²SCAN": {"form": "The guest lies off the sites, 2.18 Å from the nearest.", "guest's nearest atoms' distances, Å": {"N": [2.11, 2.11, 2.12, 2.12, 2.12, 2.12]}, "guest's Bader charge, e": 1.5, "guest's Bader volume, Å³": 8.0, "guest's moment, μB": 2.77, "relaxation volume, Å³": 4.2, "atoms around the guest (x y z from it, Å)": "N -0.86 -1.49 1.23; N 0.86 1.49 -1.23; N -1.72 0.00 -1.23; N 0.86 -1.49 -1.23; N 1.72 0.01 1.23; N -0.86 1.49 1.23; Ta 0.01 -3.10 0.00; Ta -0.01 3.10 0.00; Ta -2.69 -1.55 0.00; Ta 2.69 1.55 0.00; Ta -1.68 0.01 2.65; Ta 0.85 -1.45 2.65; Ta 1.68 -0.01 -2.65; Ta -0.85 1.45 -2.65; Ta -2.72 1.57 0.00; Ta -0.85 -1.47 -2.65; Ta 2.73 -1.57 0.00; Ta 0.85 1.48 2.65", "strain energy of the fixed cell, eV": 0.01}}}, "notes_on_the_results": {"doubts": ["In r²SCAN this ideal crystal would gain by forming vacancies at any chemical potentials, so a real one probably differs from it, and nothing is given for an equilibrium."]}, "run_times": ["r²SCAN relaxation of the perfect supercell, in our DFT code (176 atoms): 78 s on 16 vCPUs (AMD EPYC).", "r²SCAN single points at the full cutoff, on the fine mesh with a search for lower electronic states, and on the coarse mesh, in our DFT code (176 atoms): 936 s on 32 vCPUs (Intel Xeon).", "single points in PBEsol, RPBE, optB86b-vdW, in our DFT code (176 atoms): 136 s on 8 vCPUs (AMD EPYC).", "relaxations of a reference crystal or molecule in each functional, in our DFT code, 8 runs (1 to 22 atoms): 5 to 45 s each on 8 vCPUs (AMD EPYC).", "a search for single sites' forms with the learned potential PET-MAD-S 1.6, which only proposes structures (176 atoms): 272 s on 4 vCPUs (AMD EPYC).", "r²SCAN relaxations of one site, in our DFT code (176 atoms): 873 s on 8 vCPUs (AMD EPYC 9755).", "r²SCAN single points at the full cutoff, on the fine mesh with a search for lower electronic states, and on the coarse mesh, in our DFT code, 4 runs (176 to 177 atoms): 35 to 40 s each on one H100.", "single points in PBEsol, RPBE, optB86b-vdW, in our DFT code, 2 runs (176 to 177 atoms): 29 to 89 s each on one H100.", "a search for forms and paths with the learned potential PET-MAD-S 1.6, which only proposes structures (177 atoms): 6,499 s on 8 vCPUs (AMD EPYC).", "a stretch of the search for the lowest path, which is many r²SCAN relaxations and elastic bands, in our DFT code, 2 runs (177 atoms): 1,059 to 1,088 s each on one H100.", "a search for forms and paths with the learned potential PET-OMat-S 1.0, which only proposes structures (177 atoms): 5,008 s on 8 vCPUs (AMD EPYC)."]}